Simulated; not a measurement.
{"material": "Ama2 Sr₂GeSe₄(010) on Cmcm Ta₃N₅(001)", "family": "junctions of semiconductors and insulators", "design": {"substrate": "Ta3N5", "film": "Sr2GeSe4", "fit": 1}, "method": "One abrupt interface between two stoichiometric slabs in vacuum, at 0 K, with the film strained to the substrate. Indices are on the axes of each space group's standard setting. Each crystal was relaxed beforehand in r²SCAN+rVV10 in VASP. The learned potential PET-MAD ranked its faces and endings, and with D3 chose the arrangement, and but for magnetic metals and some other magnets set the film's thinning and inner displacements and each slab's far face, which DFT holds as they are. r²SCAN+rVV10 in our DFT code (PAW, 480 eV, dipole correction) relaxed up to 6 Å on each side of the interface, and the same atoms of each slab alone, for up to three pairs of endings. The values are those of the pair with the highest work of separation less the cost of its two cuts, which is the potential's less what the bare slabs gain in DFT. Band edges are those of the unstrained bulk crystals in HSE06, plus any spin–orbit shift from r²SCAN in VASP, lined up by the atoms' potentials in each slab's middle, and followed to the interface along any field there.", "check_against_measurements": {"summary": "The valence offsets were compared with published measurements on 103 pairs, whatever face was measured, and the conduction offsets on 40, many of them derived from measured gaps. They were 0.91 and 0.93 eV off (root mean square). Half of the valence offsets were within 0.38 eV, but 19 missed by over 1 eV, and the worst by 3.9 eV. Sorted afterwards, those with a face that is said to be made neutral by a partly filled plane, or with a warning of a field, did no better than predicting no change, and those with a gap of over 6 eV were about 1.2 eV off. The work and the dipole are unchecked. About a fifth of the library was added after this comparison: most of its magnets, ordered alloys and semimetals, every crystal of over 24 atoms, and those with Pr, Nd or a noble gas.", "properties": {"valence offset": {"bar": "missed, with a mean error in a change of 0.92 eV, against a bar of 0.35 and 1.76 for predicting no change", "least_change_taken_as_resolved": "0.95 eV"}, "conduction offset": {"bar": "missed, with a mean error in a change of 0.70 eV, against a bar of 0.35 and 1.42 for predicting no change", "least_change_taken_as_resolved": "0.95 eV"}}}, "known_limit": "Our DFT code often warns that a k-mesh, which is shifted off Γ, lacks the crystal's symmetry. For 107 bulk crystals with that warning, the HSE06 gaps were within 0.1 eV of VASP's. Its effect on the slabs is untested.", "warnings": ["Nothing tests how far the two crystals would react in time, or whether this interface could be grown. Other faces, endings or oxygen contents can give very different values."], "caution": "Some of these results are doubtful; see the notes after them.", "substrate": {"formula": "Ta3N5", "space_group": "Cmcm", "lattice_lengths_A": [3.874, 10.24, 10.272], "face": "(001)", "cells_in_the_ending": 1, "outer_planes_before_relaxing": "TaN, N at 0.6 Å, TaN at 2.0 Å", "on_the_relaxed_bare_face": "each element's outermost atom lies at a depth of 0.0 Å for N and 0.2 Å for Ta", "hse06_gap_eV": 2.24, "r2scan_rvv10_gap_without_spin_orbit_coupling_eV": 1.58, "spin_orbit_coupling_included": true, "bare_ionisation_energy_eV": 5.39, "bare_electron_affinity_eV": 3.15}, "film": {"formula": "Sr2GeSe4", "space_group": "Ama2", "lattice_lengths_A": [10.294, 10.559, 7.439], "face": "(010)", "cells_in_the_ending": 1, "outer_planes_before_relaxing": "Sr, Se₂ at 0.8 Å, SrSe₂ at 2.2 Å, Ge at 2.4 Å (the cut goes through a plane of Sr₂, and leaves it partly filled, with Sr)", "on_the_relaxed_bare_face": "each element's outermost atom lies at a depth of 0.0 Å for Sr, 0.1 Å for Se and 1.7 Å for Ge", "note": "The lattice lengths are the unstrained crystal's, and the bare levels the strained film's.", "hse06_gap_eV": 2.63, "r2scan_rvv10_gap_without_spin_orbit_coupling_eV": 2.13, "spin_orbit_coupling_included": true, "bare_ionisation_energy_eV": 5.09, "bare_electron_affinity_eV": 2.46}, "fit": "1 cell of Sr₂GeSe₄(010) on 4 of Ta₃N₅(001), with [001] along [100], in 79.3 Å² and 216 atoms; the film is strained by +4.2% and −0.5% in the plane and −1.2% along its normal", "values": {"valence_offset_eV": -0.3, "conduction_offset_eV": 0.1, "work_of_separation_J_per_m2": 0.86, "shortest_distance_across_A": 2.53, "interface_dipole_eV": -0.6, "alignment": "between types I and II, as the two conduction edges are nearly level"}, "standard_errors": {}, "definitions": {"valence_offset_eV": "The film's valence edge less the substrate's.", "conduction_offset_eV": "The film's conduction edge less the substrate's.", "work_of_separation_J_per_m2": "The energy to part the interface into two relaxed slabs, with the film still strained.", "shortest_distance_across_A": "The shortest distance between an atom of the substrate and one of the film.", "interface_dipole_eV": "How far joining raises the film's levels against the substrate's, from where a common vacuum level puts them."}, "search": ["the learned potential PET-MAD, with D3's dispersion, relaxed 32 placings, and has a work of separation of 0.86 J/m² for this one", "Ta₃N₅ ends, before relaxing and in one cell of its face, in TaN, N at 0.6 Å, TaN at 2.0 Å", "Sr₂GeSe₄ ends, before relaxing and in one cell of its face, in Sr, Se₂ at 0.8 Å, SrSe₂ at 2.2 Å, Ge at 2.4 Å (the cut goes through a plane of Sr₂, and leaves it partly filled, with Sr)"], "other_endings": [], "bonding": "shortest distance across 2.53 Å (Sr–N, the film's atom first); contacts within 1.17 times their covalent radii and 0.7 Å of both atoms' shortest: Sr–N 2.5 per nm² at 2.53–2.58 Å, Se–Ta 2.5 per nm² at 2.66–2.70 Å, Sr–Ta 1.3 per nm² at 4.00 Å", "structure": {"cell_A": [[-7.748, 0.0, 0.0], [0.0, -10.24, 0.0], [0.0, 0.0, 60.48]], "symbols": "Ta N N Ta N N N Ta Ta N N Ta N N N Ta Ta N N Ta N N N Ta Ta N N Ta N N N Ta Ta N N Ta N N N Ta Ta N N Ta N N N Ta Ta N N Ta N N N Ta Ta N N Ta N N N Ta Ta N N Ta N N N Ta Ta N N Ta N N N Ta Ta N N Ta N N N Ta Ta N N Ta N N N Ta Ta N N Ta N N N Ta Ta N N Ta N N N Ta Ta N N Ta N N N Ta Ta N N Ta N N N Ta Ta N N Ta N N N Ta Ta N N Ta N N N Ta Ta N N Ta N N N Ta Ta N N Ta N N N Ta Sr Se Se Sr Se Se Ge Ge Se Se Sr Se Se Sr Sr Se Se Sr Se Se Ge Ge Se Se Sr Se Se Sr Sr Se Se Sr Se Se Ge Ge Se Se Sr Se Se Sr Sr Se Se Sr Se Se Ge Ge Se Se Sr Se Se Sr", "substrate_atoms": 160, "positions_from_the_learned_potential_A": [[-1.94, -3.66, 7.41], [-3.88, -3.1, 7.15], [-3.88, -0.3, 7.87], [-3.87, -1.88, 8.97], [-1.94, -2.61, 9.08], [-3.87, -0.46, 10.48], [-3.87, -3.13, 10.88], [-1.93, -3.74, 11.08], [-3.87, -1.37, 12.29], [-1.94, -1.96, 12.43], [-1.94, -4.64, 12.9], [-1.94, -3.1, 14.24], [-3.87, -2.43, 14.24], [-1.94, -4.64, 15.59], [-1.94, -1.96, 16.06], [-3.87, -1.37, 16.2], [-1.94, -3.75, 17.43], [-3.87, -3.16, 17.57], [-3.87, -0.48, 18.04], [-3.87, -2.02, 19.38], [-1.94, -2.69, 19.38], [-3.87, -0.48, 20.72], [-3.87, -3.16, 21.19], [-1.94, -3.75, 21.33], [-3.87, -1.37, 22.57], [-1.94, -1.96, 22.71], [-1.94, -4.64, 23.17], [-1.94, -3.1, 24.52], [-3.87, -2.43, 24.52], [-1.94, -4.64, 25.86], [-1.94, -1.96, 26.33], [-3.87, -1.37, 26.47], [-1.93, -3.73, 27.69], [-3.86, -3.11, 27.88], [-3.87, -0.45, 28.32], [-3.82, -1.88, 29.79], [-1.94, -2.63, 29.73], [-3.81, -0.33, 31.06], [-3.87, -3.1, 31.66], [-1.88, -3.77, 31.46], [-0.0, -8.78, 7.41], [-1.94, -8.22, 7.15], [-1.94, -5.42, 7.87], [-1.94, -7.0, 8.97], [-0.0, -7.73, 9.08], [-1.94, -5.58, 10.48], [-1.94, -8.25, 10.88], [-7.75, -8.86, 11.08], [-1.94, -6.49, 12.29], [0.0, -7.08, 12.43], [-7.75, -9.76, 12.9], [-7.75, -8.22, 14.24], [-1.94, -7.55, 14.24], [-7.75, -9.76, 15.59], [0.0, -7.08, 16.06], [-1.94, -6.49, 16.2], [-0.0, -8.87, 17.43], [-1.94, -8.28, 17.57], [-1.94, -5.6, 18.04], [-1.94, -7.14, 19.38], [0.0, -7.81, 19.38], [-1.94, -5.6, 20.72], [-1.94, -8.28, 21.19], [-0.0, -8.87, 21.33], [-1.94, -6.49, 22.57], [0.0, -7.08, 22.71], [-7.75, -9.76, 23.17], [-7.75, -8.22, 24.52], [-1.94, -7.55, 24.52], [-7.75, -9.76, 25.86], [0.0, -7.08, 26.33], [-1.94, -6.49, 26.47], [-7.75, -8.87, 27.67], [-1.95, -8.26, 27.84], [-1.94, -5.58, 28.29], [-1.96, -7.01, 29.75], [-0.03, -7.77, 29.59], [-1.95, -5.49, 30.93], [-1.9, -8.25, 31.59], [-0.03, -8.85, 31.22], [-5.81, -3.66, 7.41], [-0.0, -3.1, 7.15], [-0.0, -0.3, 7.87], [-0.0, -1.88, 8.97], [-5.81, -2.61, 9.08], [-7.75, -0.46, 10.48], [-0.0, -3.13, 10.88], [-5.81, -3.74, 11.08], [0.0, -1.37, 12.29], [-5.81, -1.96, 12.43], [-5.81, -4.64, 12.9], [-5.81, -3.1, 14.24], [0.0, -2.43, 14.24], [-5.81, -4.64, 15.59], [-5.81, -1.96, 16.06], [0.0, -1.37, 16.2], [-5.81, -3.75, 17.43], [0.0, -3.16, 17.57], [-0.0, -0.48, 18.04], [-0.0, -2.02, 19.38], [-5.81, -2.69, 19.38], [-0.0, -0.48, 20.72], [0.0, -3.16, 21.19], [-5.81, -3.75, 21.33], [0.0, -1.37, 22.57], [-5.81, -1.96, 22.71], [-5.81, -4.64, 23.17], [-5.81, -3.1, 24.52], [0.0, -2.43, 24.52], [-5.81, -4.64, 25.86], [-5.81, -1.96, 26.33], [0.0, -1.37, 26.47], [-5.81, -3.74, 27.68], [-7.75, -3.14, 27.87], [-7.72, -0.47, 28.29], [-7.74, -1.94, 29.8], [-5.76, -2.65, 29.67], [-0.07, -0.44, 30.97], [-7.68, -3.24, 31.5], [-5.77, -3.74, 31.32], [-3.88, -8.78, 7.41], [-5.81, -8.22, 7.15], [-5.81, -5.42, 7.87], [-5.81, -7.0, 8.97], [-3.87, -7.73, 9.08], [-5.81, -5.58, 10.48], [-5.81, -8.25, 10.88], [-3.87, -8.86, 11.08], [-5.81, -6.49, 12.29], [-3.87, -7.08, 12.43], [-3.87, -9.76, 12.9], [-3.87, -8.22, 14.24], [-5.81, -7.55, 14.24], [-3.87, -9.76, 15.59], [-3.87, -7.08, 16.06], [-5.81, -6.49, 16.2], [-3.87, -8.87, 17.43], [-5.81, -8.28, 17.57], [-5.81, -5.6, 18.04], [-5.81, -7.14, 19.38], [-3.87, -7.81, 19.38], [-5.81, -5.6, 20.72], [-5.81, -8.28, 21.19], [-3.87, -8.87, 21.33], [-5.81, -6.49, 22.57], [-3.87, -7.08, 22.71], [-3.87, -9.76, 23.17], [-3.87, -8.22, 24.52], [-5.81, -7.55, 24.52], [-3.87, -9.76, 25.86], [-3.87, -7.08, 26.33], [-5.81, -6.49, 26.47], [-3.87, -8.86, 27.68], [-5.81, -8.26, 27.85], [-5.84, -5.58, 28.27], [-5.8, -7.05, 29.76], [-3.87, -7.75, 29.7], [-5.71, -5.5, 30.88], [-5.9, -8.29, 31.47], [-3.86, -8.77, 31.44], [-3.6, -6.49, 53.33], [-1.71, -8.86, 53.21], [-4.56, -3.64, 53.28], [-7.32, -3.63, 51.82], [-6.14, -7.07, 51.76], [-6.33, -0.57, 51.73], [-7.71, -8.89, 51.65], [-3.45, -3.65, 51.17], [-2.04, -5.54, 51.04], [-2.01, -1.83, 50.98], [-3.68, -9.51, 50.72], [-0.94, -8.74, 49.49], [-5.2, -3.69, 49.52], [-6.96, -6.34, 48.77], [-7.3, -1.15, 48.73], [-5.25, -8.94, 48.05], [-0.84, -3.82, 48.02], [-3.66, -3.81, 46.79], [-2.19, -7.0, 46.49], [-2.19, -0.63, 46.49], [-3.55, -8.94, 46.39], [-7.42, -3.82, 45.94], [-6.06, -5.75, 45.84], [-6.06, -1.88, 45.84], [-7.52, -8.94, 45.54], [-4.71, -8.94, 44.31], [-1.38, -3.82, 44.28], [-3.21, -6.38, 43.56], [-3.21, -1.26, 43.56], [-1.37, -8.94, 42.83], [-4.71, -3.82, 42.8], [-7.53, -3.81, 41.58], [-6.06, -7.0, 41.27], [-6.06, -0.63, 41.27], [-7.42, -8.94, 41.17], [-3.55, -3.82, 40.72], [-2.19, -5.75, 40.62], [-2.19, -1.88, 40.62], [-3.65, -8.94, 40.32], [-0.84, -8.94, 39.09], [-5.25, -3.82, 39.06], [-7.27, -6.28, 38.39], [-6.98, -1.21, 38.32], [-5.17, -8.83, 37.59], [-0.9, -3.64, 37.59], [-3.74, -4.34, 36.44], [-1.98, -6.9, 36.24], [-1.98, -0.44, 35.97], [-3.32, -8.78, 36.04], [-7.61, -3.75, 35.47], [-6.28, -5.67, 35.21], [-6.11, -1.91, 35.32], [-7.37, -8.74, 35.3], [-4.59, -8.63, 34.02], [-1.85, -3.74, 34.11], [-3.65, -1.32, 33.47]], "relaxed_positions_A": [[-1.94, -3.66, 7.41], [-3.88, -3.1, 7.15], [-3.88, -0.3, 7.87], [-3.87, -1.88, 8.97], [-1.94, -2.61, 9.08], [-3.87, -0.46, 10.48], [-3.87, -3.13, 10.88], [-1.93, -3.74, 11.08], [-3.87, -1.37, 12.29], [-1.94, -1.96, 12.43], [-1.94, -4.64, 12.9], [-1.94, -3.1, 14.24], [-3.87, -2.43, 14.24], [-1.94, -4.64, 15.59], [-1.94, -1.96, 16.06], [-3.87, -1.37, 16.2], [-1.94, -3.75, 17.43], [-3.87, -3.16, 17.57], [-3.87, -0.48, 18.04], [-3.87, -2.02, 19.38], [-1.94, -2.69, 19.38], [-3.87, -0.48, 20.72], [-3.87, -3.16, 21.19], [-1.94, -3.75, 21.33], [-3.87, -1.37, 22.57], [-1.94, -1.96, 22.71], [-1.94, -4.64, 23.17], [-1.94, -3.1, 24.52], [-3.87, -2.43, 24.52], [-1.94, -4.64, 25.86], [-1.94, -1.96, 26.33], [-3.87, -1.37, 26.47], [-1.94, -3.71, 27.68], [-3.86, -3.13, 27.88], [-3.87, -0.46, 28.32], [-3.83, -1.85, 29.77], [-1.94, -2.63, 29.72], [-3.81, -0.34, 31.06], [-3.86, -3.09, 31.66], [-1.88, -3.75, 31.44], [-0.0, -8.78, 7.41], [-1.94, -8.22, 7.15], [-1.94, -5.42, 7.87], [-1.94, -7.0, 8.97], [-0.0, -7.73, 9.08], [-1.94, -5.58, 10.48], [-1.94, -8.25, 10.88], [-7.75, -8.86, 11.08], [-1.94, -6.49, 12.29], [0.0, -7.08, 12.43], [-7.75, -9.76, 12.9], [-7.75, -8.22, 14.24], [-1.94, -7.55, 14.24], [-7.75, -9.76, 15.59], [0.0, -7.08, 16.06], [-1.94, -6.49, 16.2], [0.0, -8.87, 17.43], [-1.94, -8.28, 17.57], [-1.94, -5.6, 18.04], [-1.94, -7.14, 19.38], [0.0, -7.81, 19.38], [-1.94, -5.6, 20.72], [-1.94, -8.28, 21.19], [0.0, -8.87, 21.33], [-1.94, -6.49, 22.57], [0.0, -7.08, 22.71], [-7.75, -9.76, 23.17], [-7.75, -8.22, 24.52], [-1.94, -7.55, 24.52], [-7.75, -9.76, 25.86], [0.0, -7.08, 26.33], [-1.94, -6.49, 26.47], [-7.75, -8.86, 27.67], [-1.95, -8.27, 27.85], [-1.95, -5.58, 28.28], [-1.96, -6.97, 29.72], [-0.03, -7.74, 29.61], [-1.93, -5.51, 30.96], [-1.9, -8.28, 31.62], [-0.02, -8.82, 31.24], [-5.81, -3.66, 7.41], [-0.0, -3.1, 7.15], [-0.0, -0.3, 7.87], [-0.0, -1.88, 8.97], [-5.81, -2.61, 9.08], [-7.75, -0.46, 10.48], [-0.0, -3.13, 10.88], [-5.81, -3.74, 11.08], [0.0, -1.37, 12.29], [-5.81, -1.96, 12.43], [-5.81, -4.64, 12.9], [-5.81, -3.1, 14.24], [0.0, -2.43, 14.24], [-5.81, -4.64, 15.59], [-5.81, -1.96, 16.06], [0.0, -1.37, 16.2], [-5.81, -3.75, 17.43], [0.0, -3.16, 17.57], [0.0, -0.48, 18.04], [0.0, -2.02, 19.38], [-5.81, -2.69, 19.38], [0.0, -0.48, 20.72], [0.0, -3.16, 21.19], [-5.81, -3.75, 21.33], [0.0, -1.37, 22.57], [-5.81, -1.96, 22.71], [-5.81, -4.64, 23.17], [-5.81, -3.1, 24.52], [0.0, -2.43, 24.52], [-5.81, -4.64, 25.86], [-5.81, -1.96, 26.33], [0.0, -1.37, 26.47], [-5.81, -3.73, 27.68], [-7.75, -3.15, 27.88], [-7.73, -0.47, 28.28], [-7.75, -1.91, 29.78], [-5.76, -2.64, 29.68], [-0.03, -0.41, 30.97], [-7.69, -3.21, 31.49], [-5.77, -3.72, 31.33], [-3.88, -8.78, 7.41], [-5.81, -8.22, 7.15], [-5.81, -5.42, 7.87], [-5.81, -7.0, 8.97], [-3.87, -7.73, 9.08], [-5.81, -5.58, 10.48], [-5.81, -8.25, 10.88], [-3.87, -8.86, 11.08], [-5.81, -6.49, 12.29], [-3.87, -7.08, 12.43], [-3.87, -9.76, 12.9], [-3.87, -8.22, 14.24], [-5.81, -7.55, 14.24], [-3.87, -9.76, 15.59], [-3.87, -7.08, 16.06], [-5.81, -6.49, 16.2], [-3.87, -8.87, 17.43], [-5.81, -8.28, 17.57], [-5.81, -5.6, 18.04], [-5.81, -7.14, 19.38], [-3.87, -7.81, 19.38], [-5.81, -5.6, 20.72], [-5.81, -8.28, 21.19], [-3.87, -8.87, 21.33], [-5.81, -6.49, 22.57], [-3.87, -7.08, 22.71], [-3.87, -9.76, 23.17], [-3.87, -8.22, 24.52], [-5.81, -7.55, 24.52], [-3.87, -9.76, 25.86], [-3.87, -7.08, 26.33], [-5.81, -6.49, 26.47], [-3.87, -8.85, 27.67], [-5.81, -8.27, 27.87], [-5.84, -5.59, 28.27], [-5.8, -7.02, 29.75], [-3.86, -7.74, 29.7], [-5.71, -5.49, 30.91], [-5.88, -8.26, 31.47], [-3.85, -8.75, 31.44], [-3.66, -6.47, 53.35], [-1.77, -8.85, 53.23], [-4.62, -3.63, 53.3], [-7.38, -3.62, 51.85], [-6.2, -7.05, 51.78], [-6.39, -0.56, 51.76], [-7.77, -8.87, 51.67], [-3.51, -3.63, 51.19], [-2.1, -5.52, 51.06], [-2.08, -1.82, 51.0], [-3.74, -9.5, 50.74], [-1.01, -8.73, 49.51], [-5.26, -3.68, 49.54], [-7.02, -6.32, 48.8], [-7.36, -1.13, 48.75], [-5.31, -8.93, 48.07], [-0.9, -3.8, 48.04], [-3.72, -3.8, 46.81], [-2.25, -6.99, 46.51], [-2.25, -0.62, 46.51], [-3.61, -8.92, 46.41], [-7.48, -3.8, 45.96], [-6.13, -5.74, 45.86], [-6.13, -1.87, 45.86], [-7.59, -8.92, 45.56], [-4.77, -8.92, 44.33], [-1.44, -3.8, 44.3], [-3.27, -6.36, 43.58], [-3.28, -1.24, 43.58], [-1.43, -8.93, 42.86], [-4.77, -3.8, 42.82], [-7.59, -3.8, 41.6], [-6.13, -6.99, 41.29], [-6.13, -0.62, 41.29], [-7.48, -8.92, 41.19], [-3.61, -3.8, 40.74], [-2.25, -5.74, 40.64], [-2.25, -1.87, 40.64], [-3.71, -8.92, 40.34], [-0.9, -8.92, 39.11], [-5.32, -3.8, 39.08], [-7.28, -6.3, 38.37], [-7.06, -1.18, 38.31], [-5.22, -8.84, 37.59], [-0.94, -3.66, 37.61], [-3.78, -4.29, 36.43], [-2.03, -6.89, 36.28], [-2.0, -0.44, 35.98], [-3.36, -8.78, 36.04], [-7.66, -3.76, 35.48], [-6.32, -5.68, 35.25], [-6.15, -1.92, 35.32], [-7.44, -8.7, 35.23], [-4.61, -8.62, 34.02], [-1.87, -3.74, 34.1], [-3.68, -1.31, 33.45]], "largest_force_eV_per_A": 0.06}, "notes_on_the_results": {"warnings": ["Sr₂GeSe₄'s bare levels, and so the dipole, are those of its partly filled plane, and may be far from a real surface's. So may the line-up, where the crystals hardly bond."]}, "run_times": ["structure search with the learned potential PET-MAD and D3 (216 atoms): 401 s on 16 vCPUs (AMD EPYC).", "r²SCAN+rVV10 potentials and edges of a bulk crystal in our DFT code, 2 runs (14 to 16 atoms): 6 to 10 s each on 16 vCPUs (AMD EPYC).", "HSE06 band edges of a bulk crystal in our DFT code, 2 runs (14 to 16 atoms): 13 to 34 s each on 16 vCPUs (AMD EPYC).", "r²SCAN+rVV10 relaxation of a slab in our DFT code, 3 runs (56 to 216 atoms): 70 to 756 s each on 16 vCPUs (AMD EPYC, Intel Xeon).", "r²SCAN+rVV10 single point of a slab in our DFT code, 3 runs (56 to 216 atoms): 42 to 416 s each on 16 vCPUs (AMD EPYC)."]}